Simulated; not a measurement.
{"formula": "Cr2ZrO8", "space_group": "Pmn2_1", "property": "band gap", "method": {"name": "HSE06, without phonons or spin–orbit coupling, but for the values that name the coupling", "program": "dft", "known_error": "We have no test on chromates, and in our tests on 35 oxides of other early transition metals with wide gaps, HSE06 lay 1.0 eV above the measured edge of absorption on average."}, "notes": ["The chromate ion also absorbs light below this gap, by an excitation within the ion, so the gap is no edge of absorption.", "HSE06's band edges were sought on its k-mesh, at points where the ground state's bands lie at or near their edges, and where its own levels pointed to a narrower gap. So a place that symmetry doesn't fix is usually taken from those bands, and is only rough.", "Coordinates of k are in the reciprocal axes of the conventional cell."], "structure": {"cell": {"a": 5.68, "b": 7.622, "c": 8.814}, "sites": [["Cr", "2a", 0, 0.0369, 0], ["Cr", "2a", 0, 0.5852, 0.3233], ["Zr", "2a", 0, 0.2459, 0.6178], ["O", "2a", 0, 0.1021, 0.8203], ["O", "2a", 0, 0.1996, 0.1077], ["O", "2a", 0, 0.4018, 0.4266], ["O", "2a", 0, 0.7477, 0.4317], ["O", "4b", 0.2377, 0.9144, 0.0341], ["O", "4b", 0.2401, 0.5943, 0.2154]], "relaxed_in": "r²SCAN", "starting_structure": "a guess, made by putting other elements into another crystal's structure, and relaxing or resizing it with learned potentials"}, "values": {"band_gap_eV": 3.6, "gap_type": "indirect", "valence_top_at": "Γ", "conduction_bottom_at": "near k = (0.2, 0.5, 0)", "least_direct_gap_eV": 3.7, "least_direct_gap_at": "near k = (0, 0.29, 0)", "band_gap_with_spin_orbit_eV": 3.59}, "ground_state": {"method": "r²SCAN", "program": "dft", "energy_above_hull_meV_per_atom": 0, "band_gap_eV": 2.61, "magnetic_order": "none"}, "notes_on_the_results": {"notes": ["The gap with spin–orbit coupling is HSE06's, less the 0.01 eV that the coupling takes from the gap in r²SCAN on this structure."]}, "run_times": {"this_property": ["HSE06 single point with band energies (22 atoms, 36 k-points, bands at 12 k-points): 80 s on 16 vCPUs (AMD EPYC).", "r²SCAN+SOC single point with band energies (22 atoms, 24 k-points, with a search for the band edges over many further k-points): 3.3 min on 16 vCPUs (Intel Xeon).", "Together these used 74 vCPU-minutes.", "Of these, the runs added for a study of the band edges with spin–orbit coupling (methods run: r²SCAN+SOC) used 53 vCPU-minutes.", "A calculation may also rest on runs that weren't added for it."]}}